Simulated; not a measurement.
{"formula": "AgGaSnTe4", "space_group": "I-4", "property": "Bader charges", "method": {"name": "r²SCAN+rVV10, with Bader's analysis of the density", "program": "our DFT code", "known_error": "In our tests on over 100 crystals, our DFT code's and VASP's mean charges of an element differed by 0.01 e in the median, and by about 0.3 e at most, in perchlorates, where our DFT code's match a calculation with all the electrons."}, "notes": ["A Bader charge is not an oxidation state: in a salt it's usually smaller, and in an alloy it also counts how the atoms share the space.", "Our own script averages the atoms' charges, and gives any maximum of the density on a bond between two like atoms of a non-metal or metalloid to those atoms.", "The values leave out spin–orbit coupling.", "The remaining notes are on the crystal's structure and ground state.", "r²SCAN+rVV10 puts Cu's and Ag's filled d levels too high, so such a compound's gap is typically 0.6 to 1.1 eV too narrow, and can close.", "With spin–orbit coupling a gap in r²SCAN+rVV10 is usually too narrow, so it needn't be nearer the real one than the gap without."], "structure": {"cell": {"a": 6.221, "c": 11.883}, "sites": [["Ag", "2a", 0, 0, 0], ["Ga", "2c", 0, 0.5, 0.25], ["Sn", "2b", 0, 0, 0.5], ["Te", "8g", 0.2374, 0.2626, 0.6422]], "relaxed_in": "r²SCAN+rVV10", "starting_structure": "a guess, made by putting other elements into another crystal's structure, and relaxing or resizing it with learned potentials"}, "values": {"mean_charges_e": {"Ag": 0.12, "Ga": 0.68, "Sn": 0.77, "Te": -0.39}, "mean_basin_volumes_Å3": {"Ag": 25.0, "Ga": 18.4, "Sn": 26.1, "Te": 40.1}}, "ground_state": {"method": "r²SCAN+rVV10", "program": "our DFT code", "energy_above_hull_meV_per_atom": 11, "magnetic_order": "none"}, "run_times": {"this_property": ["Our DFT code, r²SCAN+rVV10 single point with Bader charges (7 atoms, 200 k-points): 48 s on 4 vCPUs (AMD EPYC)."]}}